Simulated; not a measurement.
{"property": "binding of a point defect to a dislocation", "host": "Ru", "host_structure": "hcp", "dislocation": "basal ⟨a⟩ edge dislocation", "burgers_vector": "1/3⟨11-20⟩, 2.69 Å long", "line": "⟨1-100⟩", "glide_plane": "(0001)", "defect": "Ti in place of Ru", "series": ["Substitutes for Ru, and its vacancy, at the basal ⟨a⟩ edge dislocation in Ru, by defect", "Ti in place of Ru at the dislocations of Ru, by dislocation", "Substitutional Ti at the basal ⟨a⟩ edge dislocation in hcp elements, by host"], "definition": "The defect's energy in the perfect crystal less that at its best place found at the core, each over the same cell without it, so that a positive value means attraction. The defect is defined by the atoms added and removed, and may take any shape.", "cell": "A periodic cell of 744 atoms, 9.3 Å long along the line, has two straight dislocations of opposite sign. Each lies 23 Å from the nearest other, and the cell was strained to cancel its mean normal stresses across the line, which leaves shear stresses of up to 1.7 GPa. Like dislocations repeat every 42 Å on a glide plane, which makes a split or spread core narrower than a lone one. One dislocation takes the defect.", "method": "Plane-wave PAW DFT in our DFT code, at 0 K, with no vibrations or spin–orbit coupling. Every run has a cutoff of 330 eV (the middle of its fade, and below the program's default for many elements), with our DFT code's larger frozen core for Ru, and Gaussian smearing of 0.25 eV. PBEsol relaxed the structures, at its own lattice. The values in r²SCAN and RPBE are single points on those, scaled to each one's own volume. Each supercell's energy follows our DFT code's search for lower electronic states, magnetic ones included. The reference is a perfect supercell of 256 atoms with the same length along the line. Forces are under 0.02 eV/Å, with the atoms over 11 Å across the line from the defect held, on a 1×1×2 k-mesh that is shifted by a quarter step. Half-shifted meshes of 2×2×6 and 3×3×7 in the two cells, run from the same moments with no new search, change PBEsol's binding by +0.00 eV, which is added to each method's value. They also decide between places within 0.08 eV.", "search": "At the core the learned potential PET-MAD made 47 relaxations, from unlike sites and from random leaps. DFT relaxed 6 structures: the lowest of those and some sites picked for their strain or bonding. The perfect crystal was searched likewise, with 1 in DFT.", "known_errors": "This kind of calculation narrowly missed its check against measurements. r²SCAN gave 9 of 13 bindings within a factor of 1.5 (median error 18%), while H in Al, N in Fe, O in Ta and Ag in Al were 36 to 70% too weak. Differences between like cases had 13 of 16 signs right, but a median error of 53%, where 50% was allowed. That covers only the hosts Al, Fe, Ni, Cu, Ag, Ta and W. In a test with embedded-atom potentials, this cell bound a vacancy 35% more strongly in Mg and 9% more strongly in Zr than a cell over twice as wide. In 5 DFT repeats, a line at least half as long again changed the binding by 0.015 eV (3%) on average. In 11 random cases, a search twice as wide and from another seed changed none by over 0.03 eV (3%). On nine bindings in Al, Cu, Mo and W, eight of them in smaller cells, r²SCAN in VASP differed by 0.012 eV (2%) on average, and by at most 0.035 eV (9%). On 27 in Al, Nb and Ta it differed by 0.029 eV (4%) on average, and most for Fe, whose moments differed too: by 0.12 eV (14%) in Ta, and by 0.23 eV in Nb, where our DFT code found no binding. In 58 tests of r²SCAN, PBEsol and RPBE on small cells, these settings gave forces within 0.5% of those at 600 eV with the default cores.", "binding_energy_eV": {"PBEsol": 1.14, "r²SCAN": 1.21, "RPBE": 1.09}, "agreement": "All find attraction. They span 0.12 eV, or 10% of their mean size.", "by_place": {"about": "PBEsol's binding at each unlike place that it relaxed, on the relaxations' mesh, plus the finer meshes' change of the best place's binding. So the other rows can be 0.1 eV off.", "columns": ["x from the core's middle (Å)", "y", "the clean site's volume (% over the crystal's)", "nearest atoms", "binding (eV)"], "rows": [[0.3, 1.8, 8.9, "10 Ru at 2.47–3.05 Å", 1.14], [-1.2, 1.8, 11.2, "10 Ru at 2.49–3.02 Å", 1.0], [3.2, 1.8, 12.0, "13 Ru at 2.56–3.15 Å", 0.71], [-3.5, -0.3, -2.5, "11 Ru at 2.47–2.75 Å", 0.28], [8.3, -10.9, -0.2, "12 Ru at 2.64–2.70 Å", 0.01, "between the dislocations"], [-2.3, -2.6, -5.0, "12 Ru at 2.54–2.76 Å", -0.13]]}, "structures_in_PBEsol": {"about": "Of the main states. Atoms are given in Å from the guest, with z along the line, and at the core y normal to (0001). The crystal's nearest neighbours are 2.66 Å apart. A Löwdin charge depends on its basis, and suits only a comparison of the two places.", "clean_core": {"atoms_unlike_the_crystal's_by_common_neighbour_analysis_in_4.66_ang_of_line": {"fcc": 4, "other": 10}}, "at_the_core": {"ang_from_the_core's_middle": 1.8, "side": "away from the extra half-plane (stretched)", "clean_site's_Voronoi_volume_percent_over_the_crystal's": 8.9, "nearest_atoms": "10 Ru at 2.47–3.05 Å", "ang_off_its_site": 0.18, "host_atoms_that_moved_over_0.3_bonds": 0, "Lowdin_charge_e": 0.4, "moment_added_to_the_cell_muB": 0.0, "atoms": ["Ti 0.00 0.00 0.00", "Ru 0.00 1.96 1.50", "Ru -0.04 -2.24 -1.15", "Ru -1.49 2.02 -0.88", "Ru 1.52 2.03 -0.86", "Ru 1.18 -2.30 1.23", "Ru -1.24 -2.31 1.23", "Ru 1.85 -0.05 2.25", "Ru -1.85 -0.08 2.27", "Ru -1.84 -0.08 -2.42", "Ru 1.82 -0.05 -2.44", "Ru -3.19 0.02 -0.12", "Ru 3.22 0.02 -0.13", "Ru 2.43 -2.25 -1.07", "Ru -2.50 -2.27 -1.07", "Ru 0.01 1.96 -3.15", "Ru -2.94 2.09 1.44", "Ru 2.96 2.10 1.42"]}, "in_the_perfect_crystal": {"nearest_atoms": "12 Ru at 2.65–2.71 Å", "ang_off_its_site": 0.0, "host_atoms_that_moved_over_0.3_bonds": 0, "Lowdin_charge_e": 0.34, "moment_added_to_the_cell_muB": 0.0, "atoms": ["Ti 0.00 0.00 0.00", "Ru 0.00 2.14 1.56", "Ru 0.00 -2.14 1.56", "Ru -1.35 -2.14 -0.78", "Ru 1.35 -2.14 -0.78", "Ru -1.35 2.14 -0.78", "Ru 1.35 2.14 -0.78", "Ru -1.36 0.00 2.34", "Ru -1.35 0.00 -2.34", "Ru 1.35 0.00 -2.34", "Ru 1.36 0.00 2.34", "Ru -2.71 0.00 0.01", "Ru 2.71 0.00 0.01", "Ru -2.68 -2.12 1.55", "Ru 2.69 -2.12 1.55", "Ru -2.69 2.12 1.55", "Ru 2.69 2.12 1.55", "Ru 0.00 -2.12 -3.10", "Ru 0.00 2.12 -3.10"]}}, "run_times": ["PBEsol relaxation of the host alone in the dipole's cell, with a search for lower electronic states, in our DFT code (744 atoms): 293 s on one H200.", "a search of a defect's sites and shapes, with the learned potential PET-MAD, 2 runs (256 to 744 atoms): 98 to 282 s each on 16 vCPUs (AMD EPYC).", "PBEsol relaxation of the defect in the dipole's cell, with a search for lower electronic states, in our DFT code, 5 runs (744 atoms): 228 to 234 s each on one H100.", "PBEsol relaxation of the defect in the dipole's cell, with a search for lower electronic states, in our DFT code (744 atoms): 224 s on one H200.", "PBEsol single point of the host alone in the dipole's cell, on a finer mesh, in our DFT code, 2 runs (744 atoms): 91 to 172 s each on one H200.", "PBEsol single point of the defect in the dipole's cell, on a finer mesh, in our DFT code, which lacked memory, which ended unfinished: 709 s on 32 vCPUs (Intel Xeon).", "PBEsol single point of the defect in the dipole's cell, on a finer mesh, in our DFT code (744 atoms): 129 s on one H100.", "r²SCAN single point of the defect in the dipole's cell, with a search for lower electronic states, in our DFT code (744 atoms): 371 s on one H100.", "r²SCAN single point of the host alone in the dipole's cell, with a search for lower electronic states, in our DFT code (744 atoms): 313 s on one H200.", "RPBE single point of the defect in the dipole's cell, with a search for lower electronic states, in our DFT code (744 atoms): 215 s on one H100.", "RPBE single point of the host alone in the dipole's cell, with a search for lower electronic states, in our DFT code (744 atoms): 185 s on one H200.", "PBEsol relaxation of the host alone in the perfect supercell, with a search for lower electronic states, in our DFT code (256 atoms): 671 s on 16 vCPUs (AMD EPYC).", "PBEsol relaxation of the defect in the perfect supercell, with a search for lower electronic states, in our DFT code (256 atoms): 1,082 s on 16 vCPUs (AMD EPYC).", "PBEsol single point of the host alone in the perfect supercell, on a finer mesh, in our DFT code (256 atoms): 28 s on one H200.", "PBEsol single point of the defect in the perfect supercell, on a finer mesh, in our DFT code (256 atoms): 28 s on one H200.", "r²SCAN single point of the defect in the perfect supercell, with a search for lower electronic states, in our DFT code (256 atoms): 1,808 s on 16 vCPUs (AMD EPYC).", "r²SCAN single point of the host alone in the perfect supercell, with a search for lower electronic states, in our DFT code (256 atoms): 1,040 s on 16 vCPUs (AMD EPYC).", "RPBE single point of the defect in the perfect supercell, with a search for lower electronic states, in our DFT code (256 atoms): 938 s on 16 vCPUs (AMD EPYC).", "RPBE single point of the host alone in the perfect supercell, with a search for lower electronic states, in our DFT code (256 atoms): 582 s on 16 vCPUs (AMD EPYC)."]}